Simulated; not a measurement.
{"property": "local vibrational modes of a defect", "host": "wurtzite AlN", "formula": "AlN", "defect": "N on a site of Al", "symbol": "N_Al", "charge": "+3", "space_group_of_the_host": "P6_3mc", "series": ["Local modes of an atom on a site of Al in wurtzite AlN", "Local modes of N_Al in wurtzite AlN, by charge", "Local modes of N_Al(+3) across hosts"], "method": "Every value is calculated by DFT, and not measured, in the plane-wave PAW program VASP 6.6.1, and is in the meta-GGA r²SCAN unless it's under another method's name. The cell has 72 sites, on the lattice of r²SCAN in our DFT code, with one mean-value k-point, a cutoff of 500 eV and the PAW files Al and N_GW_new. Its charge has a uniform background, and its forces no correction for that. Each run began with a rough one in PBEsol, from neutral atoms, whose mismatch in charge can set off a BRMIX warning there. The form and spin that it starts from were the lowest at this charge in HSE06, in a search of many sites, shapes and spins in our DFT code, in which this charge is stable for some Fermi levels. That leaves out states whose carrier spreads into the host's bands. Such a search misses a lower form in about 4% of cases. r²SCAN relaxed that start, and moved the light atom (N#1) by ±0.02 Å along three axes. The other force constants began as the perfect supercell's in r²SCAN, with guessed springs for new bonds. Those that a local mode needs were then calculated, by further moves along it, until at least 95% of it lay along calculated moves. That analysis is by our own code. To compare methods, the screened hybrid HSE06 and the GGAs PBEsol and RPBE were each set to relax the defect in that cell, and to move it there along the highest of those modes, up to three (only the highest of a degenerate set), allowing for a small change in their shape. All keep that one lattice. Each method's own would change its values. There is no dispersion term, spin–orbit coupling, temperature or zero-point expansion of the lattice.", "lab_check": "For modes of heavier atoms, r²SCAN passed a check against 45 measured lines in semiconductors, with none in an oxide. It found no mode for one. Its harmonic values of the rest were 2.0% off on average and 9% at worst, and its changes between defects in one host were 8% off, with the right sign in 269 of the 270 that were over 3%. HSE06 was about 2% off, and PBEsol and RPBE 3 to 4% too low. Over both H and heavier atoms, 45 isotope shifts were 4.6% off. Most of the measured lines were read in abstracts, reviews and tables, and no mode in a gap of the host's bands was among them.", "known_error": "In 95 defects in oxides, nitrides and other crystals with wide gaps, a cell of about twice this size changed local modes by 0.5% on average and 2.6% at most, but for one that relaxed otherwise. A 2×2×2 k-mesh changed those of about 120 defects by 0.2% on average and 3% at most. Harder PAW files at 950 eV changed 115 defects' modes by 0.5% on average and 7% at most. Moving every atom changed three defects' by at most 0.2%. A mode near a band's edge can count as local in one cell and not in another, and one can be missed if it's weakly localised, above all in a gap, or if it lies mostly on a displaced neighbour. Under 1,000 cm⁻¹ HSE06's values, which come from its forces, are now and then rough. ", "definitions": "A local mode here lies outside the perfect crystal's phonon bands (over 1% above their top, or in a gap and 2.5% clear of them), and has at least 30% of its kinetic energy on the light atoms and their neighbours. The defect's other atoms may have modes of their own, which are given apart, and only where they were calculated and lie over 2% above the bands. The point group is that of the atoms within about 3 Å of the defect, to 0.05 Å. Modes that it makes degenerate are given as one, at their mean, since the cell's shape and its k-points can split them, and can lower the point group too. Wavenumbers are harmonic unless they're called anharmonic, and are for each element's commonest isotope. Whether a mode shows in infrared absorption or Raman scattering isn't calculated. A light atom's force constants and own wavenumbers are with every other atom held, along its three principal axes, and aren't lines of a spectrum. Its quartiles are those of the wavenumbers among which its kinetic energy along that axis is shared once all atoms move. Inside the host's bands these are rough, since they rest mostly on the perfect crystal's force constants, and are no sharp lines. A small v is a vacancy.", "notes": ["In the search this charge was stable over less than 0.15 eV of Fermi levels in HSE06 and not stable in r²SCAN, so it may not occur in equilibrium."], "structure_in_r²SCAN": {"shape": "One N lies 0.60 Å from a 4-fold site of Al, with 3 N at 1.34 to 1.39 Å. Of the host's other atoms, these have drawn apart: N–Al from 1.89 to 2.46 Å.", "point_group": "Cs", "atoms_Å": {"N#1": "0.000 0.000 0.000", "N#2": "-0.001 0.299 1.302", "N#3": "-1.202 -0.274 -0.639", "N#4": "1.204 -0.264 -0.639", "N#5": "0.005 2.645 -0.858"}, "largest_force_left_eV/Å": 0.006}, "electrons_in_r²SCAN": {"net_spin_μB": 1, "moments_in_the_atoms'_spheres_μB": {"N#5": 0.58}, "least_gap_within_one_spin_at_the_k_point_eV": 1.76, "energies_of_other_net_spins_above_it_unrelaxed_eV": {"3 μB": 2.04}}, "top_of_the_host's_phonon_bands_in_r²SCAN": "898 cm⁻¹, from the force constants of a perfect cell of 160 sites. Those lack the long-range field of the longest longitudinal optical waves, which may lie higher, or in a gap. Without that field a gap among the optical bands can also close, and a mode in it then isn't listed.", "local_modes": [{"r²SCAN_wavenumber_cm⁻¹": 1111, "degeneracy": 1, "lies": "24% above the host's phonon bands", "motion": "It mainly stretches N#2–N#1.", "shares_of_its_kinetic_energy": {"N#1": 0.66, "N#2": 0.23, "N#3": 0.03, "N#4": 0.03}, "moves_for_a_longest_of_1": {"N#1": "0.00 -0.23 -0.97", "N#2": "0.00 0.09 0.58", "N#3": "-0.06 0.03 0.19", "N#4": "0.06 0.03 0.19"}, "changes_of_bonds_with_those_moves": {"N#1–N#2": 1.58, "N#1–N#3": -0.53, "N#1–N#4": -0.53}, "direction_of_N#1's_move": "14° from the c axis", "isotopes_in_r²SCAN": [{"change": "¹⁵N in place of ¹⁴N at N#1", "wavenumber_cm⁻¹": 1086, "shift_cm⁻¹": -24.5}, {"change": "¹⁵N in place of ¹⁴N at N#2", "wavenumber_cm⁻¹": 1103, "shift_cm⁻¹": -8.0}], "by_method_cm⁻¹": {"r²SCAN": 1111, "HSE06": 1226, "PBEsol": 1090, "RPBE": 1051}, "methods'_range_as_%_of_their_mean": 15.6}, {"r²SCAN_wavenumber_cm⁻¹": 1006, "degeneracy": 1, "lies": "12% above the host's phonon bands", "shares_of_its_kinetic_energy": {"N#1": 0.67, "N#2": 0.1, "N#3": 0.07, "N#4": 0.06}, "moves_for_a_longest_of_1": {"N#1": "1.00 0.01 0.00", "N#2": "-0.38 0.00 0.01", "N#3": "-0.31 0.03 0.00", "N#4": "-0.30 -0.03 0.00"}, "changes_of_bonds_with_those_moves": {"N#1–N#3": 1.13, "N#1–N#4": -1.12}, "direction_of_N#1's_move": "90° from the c axis", "isotopes_in_r²SCAN": [{"change": "¹⁵N in place of ¹⁴N at N#1", "wavenumber_cm⁻¹": 983, "shift_cm⁻¹": -22.5}], "by_method_cm⁻¹": {"r²SCAN": 1006, "HSE06": 1053, "PBEsol": 1032, "RPBE": 1007}, "methods'_range_as_%_of_their_mean": 4.6}], "light_atoms_in_r²SCAN": [{"atom": "N#1", "neighbours_Å": {"N#2": 1.336, "N#3": 1.388, "N#4": 1.389}, "principal_axes": [{"axis": "-0.01 -0.24 -0.97", "force_constant_eV/Å²": 46.6, "own_wavenumber_cm⁻¹": 951, "quartiles_cm⁻¹": [650, 1110, 1110]}, {"axis": "1.00 0.00 -0.01", "force_constant_eV/Å²": 38.8, "own_wavenumber_cm⁻¹": 868, "quartiles_cm⁻¹": [650, 1010, 1010]}, {"axis": "0.01 -0.97 0.24", "force_constant_eV/Å²": 23.5, "own_wavenumber_cm⁻¹": 675, "quartiles_cm⁻¹": [440, 780, 780]}]}], "bonds_by_method_Å": {"mean from N#1 to N#2, N#3 and N#4": {"r²SCAN": 1.371, "HSE06": 1.355, "PBEsol": 1.368, "RPBE": 1.378}}, "host_crystal": {"primitive_cell_Å": ["3.1071 0.0000 0.0000", "-1.5536 2.6908 0.0000", "0.0000 0.0000 4.9789"], "supercell_matrices": {"72 sites": [[-3, -1, -1], [3, 1, -1], [0, -3, 1]]}}, "run_times": ["r²SCAN relaxation, force constants and local modes, in VASP, in the small cell (72 atoms): 3,963 s on 16 vCPUs (AMD EPYC).", "HSE06 relaxation and displacements, in VASP, in the small cell (72 atoms): 1,915 s on 32 vCPUs (AMD EPYC).", "PBEsol relaxation and displacements, in VASP, in the small cell (72 atoms): 440 s on 16 vCPUs (AMD EPYC).", "RPBE relaxation and displacements, in VASP, in the small cell (72 atoms): 410 s on 16 vCPUs (Intel Xeon).", "r²SCAN single point at another spin, in VASP, in the small cell (72 atoms): 194 s on 16 vCPUs (Intel Xeon)."]}